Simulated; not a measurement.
{"material": "Fdd2 PtF₄(100) on R-3 In₆WO₁₂(0001)", "family": "junctions of semiconductors and insulators", "design": {"substrate": "In6WO12", "film": "PtF4", "fit": 1}, "method": "One abrupt interface between two stoichiometric slabs in vacuum, at 0 K, with the film strained to the substrate. Indices are on the axes of each space group's standard setting. Each crystal was relaxed beforehand in r²SCAN+rVV10 in VASP. The learned potential PET-MAD ranked its faces and endings, and with D3 chose the arrangement, and but for magnetic metals and some other magnets set the film's thinning and inner displacements and each slab's far face, which DFT holds as they are. r²SCAN+rVV10 in our DFT code (PAW, 480 eV, dipole correction) relaxed up to 6 Å on each side of the interface, and the same atoms of each slab alone, for up to three pairs of endings. The values are those of the pair with the highest work of separation less the cost of its two cuts, which is the potential's less what the bare slabs gain in DFT. Band edges are those of the unstrained bulk crystals in HSE06, plus any spin–orbit shift from r²SCAN in VASP, lined up by the atoms' potentials in each slab's middle, and followed to the interface along any field there.", "check_against_measurements": {"summary": "The valence offsets were compared with published measurements on 103 pairs, whatever face was measured, and the conduction offsets on 40, many of them derived from measured gaps. They were 0.91 and 0.93 eV off (root mean square). Half of the valence offsets were within 0.38 eV, but 19 missed by over 1 eV, and the worst by 3.9 eV. Sorted afterwards, those with a face that is said to be made neutral by a partly filled plane, or with a warning of a field, did no better than predicting no change, and those with a gap of over 6 eV were about 1.2 eV off. The work and the dipole are unchecked. About a fifth of the library was added after this comparison: most of its magnets, ordered alloys and semimetals, every crystal of over 24 atoms, and those with Pr, Nd or a noble gas.", "properties": {"valence offset": {"bar": "missed, with a mean error in a change of 0.92 eV, against a bar of 0.35 and 1.76 for predicting no change", "least_change_taken_as_resolved": "0.95 eV"}, "conduction offset": {"bar": "missed, with a mean error in a change of 0.70 eV, against a bar of 0.35 and 1.42 for predicting no change", "least_change_taken_as_resolved": "0.95 eV"}}}, "warnings": ["Nothing tests how far the two crystals would react in time, or whether this interface could be grown. Other faces, endings or oxygen contents can give very different values."], "caution": "Some of these results are doubtful; see the notes after them.", "substrate": {"formula": "In6WO12", "space_group": "R-3", "lattice_lengths_A": [9.497, 9.497, 8.948], "face": "(0001)", "cells_in_the_ending": 1, "outer_planes_before_relaxing": "O₃, O₃ at 0.5 Å, In₃W at 0.9 Å, In₃ at 1.3 Å", "on_the_relaxed_bare_face": "each element's outermost atom lies at a depth of 0.0 Å for O, 0.8 Å for W and 0.9 Å for In", "hse06_gap_eV": 3.72, "r2scan_rvv10_gap_without_spin_orbit_coupling_eV": 2.7, "spin_orbit_coupling_included": true, "bare_ionisation_energy_eV": 8.07, "bare_electron_affinity_eV": 4.35}, "film": {"formula": "PtF4", "space_group": "Fdd2", "lattice_lengths_A": [9.236, 9.595, 5.534], "face": "(100)", "cells_in_the_ending": 1, "outer_planes_before_relaxing": "F₂, Pt at 1.2 Å, F₄ at 2.3 Å (the cut goes through a plane of F₄, and leaves it partly filled, with F₂)", "on_the_relaxed_bare_face": "each element's outermost atom lies at a depth of 0.0 Å for F and 1.4 Å for Pt", "note": "The lattice lengths are the unstrained crystal's, and the bare levels the strained film's.", "hse06_gap_eV": 3.3, "r2scan_rvv10_gap_without_spin_orbit_coupling_eV": 1.82, "spin_orbit_coupling_included": true, "bare_ionisation_energy_eV": 11.79, "bare_electron_affinity_eV": 8.49}, "fit": "3 cells of PtF₄(100) on 1 of In₆WO₁₂(0001), with [01-3] along [11-20], in 78.1 Å² and 253 atoms; the film is strained by −0.9% and −1.0% in the plane and +1.8% along its normal", "values": {"valence_offset_eV": -1.32, "conduction_offset_eV": -1.74, "work_of_separation_J_per_m2": 0.82, "shortest_distance_across_A": 2.0, "interface_dipole_eV": 2.4, "alignment": "staggered (type II), with the lower conduction edge in PtF₄ and the higher valence edge in In₆WO₁₂"}, "standard_errors": {}, "definitions": {"valence_offset_eV": "The film's valence edge less the substrate's.", "conduction_offset_eV": "The film's conduction edge less the substrate's.", "work_of_separation_J_per_m2": "The energy to part the interface into two relaxed slabs, with the film still strained.", "shortest_distance_across_A": "The shortest distance between an atom of the substrate and one of the film.", "interface_dipole_eV": "How far joining raises the film's levels against the substrate's, from where a common vacuum level puts them."}, "search": ["the learned potential PET-MAD, with D3's dispersion, relaxed 32 placings, and has a work of separation of 0.86 J/m² for this one", "In₆WO₁₂ ends, before relaxing and in one cell of its face, in O₃, O₃ at 0.5 Å, In₃W at 0.9 Å, In₃ at 1.3 Å", "PtF₄ ends, before relaxing and in one cell of its face, in F₂, Pt at 1.2 Å, F₄ at 2.3 Å (the cut goes through a plane of F₄, and leaves it partly filled, with F₂)"], "other_endings": [], "bonding": "shortest distance across 2.00 Å (Pt–O, the film's atom first); contacts within 1.17 times their covalent radii and 0.7 Å of both atoms' shortest: Pt–O 1.3 per nm² at 2.00 Å, F–In 2.6 per nm² at 2.25–2.27 Å", "structure": {"cell_A": [[9.497, 0.0, 0.0], [-4.748, 8.224, 0.0], [0.0, 0.0, 53.76]], "symbols": "O O O O O O In In In W In In In O O O O O O O O O O O O In In In W In In In O O O O O O O O O O O O In In In W In In In O O O O O O O O O O O O In In In W In In In O O O O O O O O O O O O In In In W In In In O O O O O O O O O O O O In In In W In In In O O O O O O O O O O O O In In In W In In In O O O O O O F F Pt F F F F Pt F F F F Pt F F F F Pt F F F F Pt F F F F Pt F F F F Pt F F F F Pt F F F F Pt F F F F Pt F F F F Pt F F F F Pt F F F F Pt F F F F Pt F F F F Pt F F F F Pt F F F F Pt F F F F Pt F F F F Pt F F F F Pt F F F F Pt F F F F Pt F F F F Pt F F F F Pt F F", "substrate_atoms": 133, "positions_from_the_learned_potential_A": [[0.8, 1.42, 6.94], [-3.93, 6.83, 6.94], [3.12, 8.22, 6.94], [4.02, 0.94, 7.38], [3.56, 4.27, 7.38], [6.67, 3.01, 7.38], [5.52, 4.82, 7.85], [6.16, 1.03, 7.85], [2.56, 2.37, 7.85], [9.49, 0.0, 7.76], [-0.98, 3.37, 8.29], [-1.34, 7.39, 8.29], [2.32, 5.69, 8.29], [0.89, 7.21, 8.43], [1.05, 3.85, 8.44], [-1.94, 5.39, 8.43], [4.11, 6.69, 9.05], [8.49, 1.32, 9.06], [1.65, 0.22, 9.05], [5.49, 4.18, 9.93], [5.62, 1.39, 9.93], [3.14, 2.66, 9.93], [-0.86, 3.71, 10.45], [-1.11, 7.11, 10.46], [1.97, 5.63, 10.46], [0.88, 7.52, 10.77], [1.32, 3.7, 10.77], [-2.21, 5.23, 10.77], [4.75, 2.74, 11.01], [3.89, 6.21, 11.16], [8.17, 1.75, 11.16], [2.18, 0.27, 11.16], [0.85, 1.81, 11.54], [-3.61, 6.59, 11.54], [2.76, 8.05, 11.54], [4.09, 1.28, 12.03], [3.81, 4.05, 12.03], [6.35, 2.9, 12.03], [0.66, 6.95, 12.9], [0.94, 4.18, 12.9], [-1.6, 5.32, 12.9], [3.9, 6.42, 13.41], [8.36, 1.64, 13.41], [1.98, 0.16, 13.41], [0.86, 2.05, 13.76], [-3.4, 6.45, 13.76], [2.54, 7.94, 13.76], [0.0, 5.48, 13.96], [3.88, 0.69, 14.15], [3.4, 4.52, 14.15], [6.96, 3.02, 14.15], [5.6, 4.54, 14.51], [5.88, 1.1, 14.51], [2.76, 2.58, 14.51], [-0.66, 4.02, 15.02], [-0.94, 6.79, 15.02], [1.6, 5.64, 15.02], [0.66, 1.47, 15.88], [-3.81, 6.92, 15.88], [3.15, 8.06, 15.88], [3.9, 0.94, 16.39], [3.61, 4.38, 16.39], [6.73, 2.9, 16.39], [5.61, 4.8, 16.74], [6.1, 0.97, 16.74], [2.54, 2.46, 16.74], [0.0, 0.0, 16.94], [-0.86, 3.43, 17.14], [-1.35, 7.26, 17.14], [2.21, 5.76, 17.14], [0.85, 7.28, 17.49], [1.13, 3.85, 17.49], [-1.98, 5.32, 17.49], [4.09, 6.76, 18.0], [8.56, 1.3, 18.0], [1.6, 0.16, 18.0], [5.41, 4.21, 18.86], [5.69, 1.44, 18.86], [3.15, 2.58, 18.86], [-0.85, 3.68, 19.37], [-1.13, 7.12, 19.37], [1.98, 5.65, 19.37], [0.86, 7.54, 19.73], [1.35, 3.71, 19.73], [-2.21, 5.2, 19.73], [4.75, 2.74, 19.92], [3.88, 6.17, 20.12], [8.15, 1.78, 20.12], [2.21, 0.28, 20.12], [0.85, 1.8, 20.47], [-3.61, 6.59, 20.47], [2.76, 8.06, 20.47], [4.09, 1.28, 20.98], [3.81, 4.05, 20.98], [6.35, 2.9, 20.98], [0.72, 6.91, 21.81], [0.91, 4.16, 21.82], [-1.6, 5.35, 21.81], [3.91, 6.41, 22.36], [8.37, 1.64, 22.31], [1.94, 0.18, 22.38], [0.84, 2.08, 22.73], [-3.36, 6.43, 22.69], [2.57, 7.96, 22.69], [0.04, 5.49, 22.9], [3.86, 0.71, 23.11], [3.44, 4.52, 23.16], [6.98, 2.99, 23.1], [5.62, 4.51, 23.45], [5.87, 1.09, 23.39], [2.75, 2.59, 23.48], [-0.7, 4.04, 23.91], [-0.95, 6.84, 23.89], [1.61, 5.57, 23.95], [0.54, 1.64, 24.89], [5.52, 6.85, 24.82], [7.98, 0.07, 24.76], [3.96, 1.01, 25.38], [3.71, 4.35, 25.44], [6.77, 2.8, 25.36], [5.75, 4.7, 25.65], [6.11, 0.85, 25.59], [2.46, 2.4, 25.71], [-4.7, 8.16, 25.92], [-0.76, 3.42, 26.05], [-1.27, 7.22, 26.09], [2.24, 5.68, 26.23], [0.85, 7.15, 26.13], [1.21, 3.87, 26.45], [-1.86, 5.27, 26.22], [3.84, 7.04, 26.96], [-0.47, 1.54, 27.27], [1.74, 0.15, 26.67], [2.53, 6.84, 46.82], [7.35, 1.39, 46.51], [2.22, 5.6, 45.47], [0.36, 0.07, 45.8], [1.98, 7.21, 44.26], [6.67, 1.56, 43.98], [4.29, 0.19, 45.04], [5.4, 0.12, 43.4], [-0.37, 6.92, 42.69], [6.71, 0.15, 41.89], [4.33, 1.44, 42.35], [2.07, 0.17, 42.03], [2.86, 6.9, 40.89], [1.43, 6.98, 39.67], [8.46, 0.1, 39.72], [3.72, 0.11, 39.7], [6.18, 1.51, 39.75], [-1.89, 6.91, 38.54], [6.86, 0.19, 37.34], [-0.22, 6.92, 37.38], [2.16, 0.06, 37.35], [4.48, 1.56, 37.39], [0.48, 5.53, 36.19], [8.56, 0.13, 34.97], [1.34, 6.95, 35.02], [6.09, 1.48, 34.99], [3.8, 0.14, 35.05], [5.23, 0.05, 33.84], [-0.25, 6.95, 32.72], [6.77, 0.09, 32.47], [4.47, 1.53, 32.79], [2.16, 0.03, 32.36], [2.97, 7.03, 31.28], [1.62, 7.03, 29.8], [8.6, 0.16, 30.03], [4.15, 0.31, 30.55], [6.43, 1.7, 30.19], [-0.42, 6.91, 29.4], [6.72, 0.6, 27.76], [4.21, 0.02, 28.03], [2.53, 1.36, 46.82], [2.6, 4.13, 46.51], [2.22, 0.12, 45.47], [5.11, 2.82, 45.8], [1.98, 1.73, 44.26], [1.92, 4.3, 43.98], [-0.46, 2.93, 45.04], [0.65, 2.86, 43.4], [-0.37, 1.44, 42.69], [1.96, 2.89, 41.89], [-0.42, 4.18, 42.35], [6.82, 2.91, 42.03], [2.86, 1.42, 40.89], [1.43, 1.5, 39.67], [3.72, 2.84, 39.72], [-1.03, 2.85, 39.7], [1.43, 4.25, 39.75], [7.61, 1.42, 38.54], [2.11, 2.94, 37.34], [-0.22, 1.44, 37.38], [6.91, 2.81, 37.35], [-0.27, 4.3, 37.39], [0.48, 0.05, 36.19], [3.81, 2.87, 34.97], [1.34, 1.47, 35.02], [1.35, 4.22, 34.99], [-0.95, 2.88, 35.05], [0.48, 2.79, 33.84], [-0.29, 1.51, 32.69], [2.0, 2.88, 32.52], [-0.28, 4.2, 32.75], [6.72, 2.89, 32.45], [2.93, 1.51, 31.47], [1.59, 1.51, 30.15], [3.6, 3.25, 30.67], [-0.74, 2.89, 30.23], [2.8, 4.43, 28.32], [7.86, 1.66, 28.88], [4.68, 2.67, 28.07], [7.34, 3.26, 27.97], [-2.22, 4.1, 46.82], [-2.15, 6.87, 46.51], [6.97, 2.86, 45.47], [0.36, 5.56, 45.8], [6.72, 4.47, 44.26], [-2.82, 7.04, 43.98], [4.29, 5.67, 45.04], [5.4, 5.61, 43.4], [4.37, 4.18, 42.69], [-2.79, 5.63, 41.89], [4.33, 6.92, 42.35], [2.07, 5.65, 42.03], [-1.89, 4.16, 40.89], [6.18, 4.24, 39.67], [-1.03, 5.58, 39.72], [3.72, 5.59, 39.7], [-3.32, 6.99, 39.75], [2.86, 4.16, 38.54], [-2.64, 5.68, 37.34], [4.53, 4.18, 37.38], [2.16, 5.55, 37.35], [4.48, 7.04, 37.39], [5.23, 2.79, 36.19], [-0.94, 5.61, 34.97], [6.09, 4.21, 35.02], [-3.4, 6.96, 34.99], [3.8, 5.62, 35.05], [5.23, 5.54, 33.84], [4.46, 4.25, 32.72], [-2.64, 5.53, 32.58], [4.46, 6.98, 32.66], [2.17, 5.67, 32.32], [-1.78, 4.14, 31.45], [6.33, 4.34, 30.06], [-0.42, 5.45, 30.71], [4.25, 5.91, 30.23], [-2.25, 6.71, 29.02], [4.48, 4.2, 29.18], [0.01, 5.5, 28.22], [5.38, 5.18, 27.8]], "relaxed_positions_A": [[0.8, 1.42, 6.94], [-3.93, 6.83, 6.94], [3.12, 8.22, 6.94], [4.02, 0.94, 7.38], [3.56, 4.27, 7.38], [6.67, 3.01, 7.38], [5.52, 4.82, 7.85], [6.16, 1.03, 7.85], [2.56, 2.37, 7.85], [9.49, 0.0, 7.76], [-0.98, 3.37, 8.29], [-1.34, 7.39, 8.29], [2.32, 5.69, 8.29], [0.89, 7.21, 8.43], [1.05, 3.85, 8.44], [-1.94, 5.39, 8.43], [4.11, 6.69, 9.05], [8.49, 1.32, 9.06], [1.65, 0.22, 9.05], [5.49, 4.18, 9.93], [5.62, 1.39, 9.93], [3.14, 2.66, 9.93], [-0.86, 3.71, 10.45], [-1.11, 7.11, 10.46], [1.97, 5.63, 10.46], [0.88, 7.52, 10.77], [1.32, 3.7, 10.77], [-2.21, 5.23, 10.77], [4.75, 2.74, 11.01], [3.89, 6.21, 11.16], [8.17, 1.75, 11.16], [2.18, 0.27, 11.16], [0.85, 1.81, 11.54], [-3.61, 6.59, 11.54], [2.76, 8.05, 11.54], [4.09, 1.28, 12.03], [3.81, 4.05, 12.03], [6.35, 2.9, 12.03], [0.66, 6.95, 12.9], [0.94, 4.18, 12.9], [-1.6, 5.32, 12.9], [3.9, 6.42, 13.41], [8.36, 1.64, 13.41], [1.98, 0.16, 13.41], [0.86, 2.05, 13.76], [-3.4, 6.45, 13.76], [2.54, 7.94, 13.76], [0.0, 5.48, 13.96], [3.88, 0.69, 14.15], [3.4, 4.52, 14.15], [6.96, 3.02, 14.15], [5.6, 4.54, 14.51], [5.88, 1.1, 14.51], [2.76, 2.58, 14.51], [-0.66, 4.02, 15.02], [-0.94, 6.79, 15.02], [1.6, 5.64, 15.02], [0.66, 1.47, 15.88], [-3.81, 6.92, 15.88], [3.15, 8.06, 15.88], [3.9, 0.94, 16.39], [3.61, 4.38, 16.39], [6.73, 2.9, 16.39], [5.61, 4.8, 16.74], [6.1, 0.97, 16.74], [2.54, 2.46, 16.74], [0.0, 0.0, 16.94], [-0.86, 3.43, 17.14], [-1.35, 7.26, 17.14], [2.21, 5.76, 17.14], [0.85, 7.28, 17.49], [1.13, 3.85, 17.49], [-1.98, 5.32, 17.49], [4.09, 6.76, 18.0], [8.56, 1.3, 18.0], [1.6, 0.16, 18.0], [5.41, 4.21, 18.86], [5.69, 1.44, 18.86], [3.15, 2.58, 18.86], [-0.85, 3.68, 19.37], [-1.13, 7.12, 19.37], [1.98, 5.65, 19.37], [0.86, 7.54, 19.73], [1.35, 3.71, 19.73], [-2.21, 5.2, 19.73], [4.75, 2.74, 19.92], [3.88, 6.17, 20.12], [8.15, 1.78, 20.12], [2.21, 0.28, 20.12], [0.85, 1.8, 20.47], [-3.61, 6.59, 20.47], [2.76, 8.06, 20.47], [4.09, 1.28, 20.98], [3.81, 4.05, 20.98], [6.35, 2.9, 20.98], [0.7, 6.92, 21.82], [0.9, 4.17, 21.82], [-1.59, 5.35, 21.82], [3.91, 6.42, 22.35], [8.36, 1.64, 22.33], [1.94, 0.19, 22.38], [0.83, 2.07, 22.73], [-3.38, 6.45, 22.69], [2.56, 7.95, 22.71], [0.02, 5.49, 22.88], [3.85, 0.71, 23.1], [3.43, 4.53, 23.11], [6.97, 3.0, 23.1], [5.62, 4.53, 23.42], [5.85, 1.1, 23.39], [2.75, 2.6, 23.46], [-0.68, 4.02, 23.92], [-0.96, 6.84, 23.89], [1.63, 5.6, 23.93], [0.59, 1.58, 24.92], [5.52, 6.88, 24.81], [7.94, 0.05, 24.8], [3.89, 1.02, 25.4], [3.7, 4.38, 25.41], [6.76, 2.83, 25.36], [5.73, 4.75, 25.61], [6.08, 0.88, 25.59], [2.48, 2.49, 25.65], [-4.69, 8.17, 25.99], [-0.78, 3.44, 26.06], [-1.29, 7.22, 26.06], [2.21, 5.73, 26.12], [0.81, 7.19, 26.17], [1.2, 3.91, 26.42], [-1.88, 5.28, 26.23], [3.8, 7.01, 26.95], [-0.51, 1.55, 27.25], [1.69, -0.02, 26.81], [2.54, 6.79, 46.77], [7.36, 1.34, 46.46], [2.23, 5.55, 45.42], [0.38, 0.02, 45.75], [1.99, 7.16, 44.21], [6.69, 1.5, 43.92], [4.3, 0.14, 44.99], [5.41, 0.07, 43.35], [-0.36, 6.87, 42.64], [6.73, 0.1, 41.84], [4.35, 1.39, 42.3], [2.08, 0.12, 41.97], [2.87, 6.85, 40.84], [1.45, 6.93, 39.62], [8.48, 0.05, 39.67], [3.73, 0.06, 39.64], [6.19, 1.46, 39.7], [-1.87, 6.85, 38.49], [6.87, 0.14, 37.28], [-0.21, 6.87, 37.32], [2.17, 0.01, 37.3], [4.5, 1.5, 37.34], [0.5, 5.48, 36.14], [8.57, 0.08, 34.92], [1.36, 6.9, 34.97], [6.11, 1.43, 34.94], [3.82, 0.09, 35.0], [5.25, 0.0, 33.79], [-0.21, 6.9, 32.67], [6.78, 0.05, 32.45], [4.51, 1.49, 32.75], [2.22, 0.01, 32.44], [2.96, 6.98, 31.22], [1.61, 6.98, 29.71], [8.58, 0.12, 29.99], [4.18, 0.26, 30.56], [6.47, 1.71, 30.26], [-0.43, 6.86, 29.41], [6.7, 0.61, 27.76], [4.17, -0.0, 28.09], [2.54, 1.31, 46.77], [2.62, 4.08, 46.46], [2.23, 0.07, 45.42], [5.13, 2.76, 45.75], [1.99, 1.68, 44.21], [1.94, 4.25, 43.92], [-0.45, 2.88, 44.99], [0.66, 2.81, 43.35], [-0.36, 1.39, 42.64], [1.98, 2.84, 41.84], [-0.4, 4.13, 42.3], [6.83, 2.86, 41.97], [2.87, 1.37, 40.84], [1.45, 1.45, 39.62], [3.73, 2.79, 39.67], [-1.01, 2.8, 39.64], [1.44, 4.2, 39.7], [7.62, 1.37, 38.49], [2.12, 2.88, 37.28], [-0.21, 1.39, 37.32], [6.92, 2.75, 37.3], [-0.25, 4.25, 37.34], [0.5, -0.0, 36.14], [3.82, 2.82, 34.92], [1.36, 1.42, 34.97], [1.36, 4.17, 34.94], [-0.93, 2.83, 35.0], [0.5, 2.74, 33.79], [-0.24, 1.46, 32.63], [2.02, 2.84, 32.51], [-0.24, 4.16, 32.71], [6.77, 2.87, 32.48], [2.95, 1.46, 31.47], [1.58, 1.43, 30.2], [3.54, 3.17, 30.6], [-0.7, 2.86, 30.21], [2.83, 4.33, 28.26], [7.83, 1.65, 28.88], [4.71, 2.58, 28.09], [7.32, 3.26, 28.0], [-2.21, 4.05, 46.77], [-2.13, 6.82, 46.46], [6.98, 2.81, 45.42], [0.38, 5.51, 45.75], [6.74, 4.42, 44.21], [-2.81, 6.99, 43.92], [4.3, 5.62, 44.99], [5.41, 5.55, 43.35], [4.39, 4.13, 42.64], [-2.77, 5.58, 41.84], [4.35, 6.87, 42.3], [2.08, 5.6, 41.97], [-1.87, 4.11, 40.84], [6.2, 4.19, 39.62], [-1.02, 5.53, 39.67], [3.73, 5.54, 39.64], [-3.31, 6.94, 39.7], [2.87, 4.11, 38.49], [-2.62, 5.62, 37.28], [4.54, 4.13, 37.32], [2.17, 5.5, 37.3], [4.5, 6.99, 37.34], [5.25, 2.74, 36.14], [-0.93, 5.56, 34.92], [6.1, 4.16, 34.97], [-3.39, 6.91, 34.94], [3.82, 5.57, 35.0], [5.25, 5.48, 33.79], [4.49, 4.21, 32.65], [-2.62, 5.49, 32.56], [4.49, 6.91, 32.61], [2.18, 5.6, 32.26], [-1.75, 4.08, 31.43], [6.29, 4.34, 30.14], [-0.38, 5.38, 30.69], [4.22, 5.87, 30.14], [-2.28, 6.68, 29.21], [4.49, 4.13, 29.15], [-0.04, 5.44, 28.23], [5.38, 5.12, 27.8]], "largest_force_eV_per_A": 0.196}, "notes_on_the_results": {"warnings": ["The slab of PtF₄ carries a field, by which its levels are put 0.18 eV higher at the interface than in its middle. The values are less sure for that.", "Alone, the slab of PtF₄ has states deep in its gap, as a face that isn't fully reconstructed does. Its bare levels, the dipole and the work may therefore be far from a real surface's, and so may the line-up where the crystals hardly bond.", "The joined cell has next to no gap in r²SCAN, so the offsets depend on how the states there are filled.", "The joined cell has rearranged, moving an atom of F in PtF₄ by 3.2 Å, and another search could end elsewhere.", "Alone, the slab of PtF₄ has rearranged, moving an atom of F by 2.1 Å. Its bare levels are that slab's, and the work is measured against it."]}, "run_times": ["structure search with the learned potential PET-MAD and D3 (253 atoms): 1,318 s on 16 vCPUs (AMD EPYC).", "r²SCAN+rVV10 potentials and edges of a bulk crystal in our DFT code, 2 runs (10 to 19 atoms): 9 to 12 s each on 16 vCPUs (AMD EPYC, Intel Xeon).", "HSE06 band edges of a bulk crystal in our DFT code (19 atoms): 12 s on 60 vCPUs (AMD EPYC).", "HSE06 band edges of a bulk crystal in our DFT code (10 atoms): 19 s on 16 vCPUs (AMD EPYC).", "r²SCAN+rVV10 relaxation of a slab in our DFT code, 3 runs (120 to 253 atoms): 72 to 3,888 s each on 16 vCPUs (AMD EPYC, Intel Xeon).", "r²SCAN+rVV10 single point of a slab in our DFT code (253 atoms): 786 s on 60 vCPUs (Intel Xeon).", "r²SCAN+rVV10 single point of a slab in our DFT code, 2 runs (120 to 133 atoms): 163 to 179 s each on 16 vCPUs (Intel Xeon)."]}